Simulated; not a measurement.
{"formula": "FrYTe2", "space_group": "R-3m", "property": "band gap", "method": {"name": "HSE06, without phonons or spin–orbit coupling, but for the values that name the coupling", "program": "dft", "known_error": "In our tests on 150 semiconductors to which it gave 1 to 4 eV, HSE06 missed the measured gap by 0.3 eV on average, and was up to about 1 eV too narrow in ionic ones."}, "notes": ["The change that spin–orbit coupling makes to the gap is from HSE06 made self-consistent with it.", "In our tests on 16 gaps under 4 eV, HSE06 with the coupling was 0.2 eV narrower than measured on average, and it can be 1 eV narrower in an ionic crystal.", "Coordinates of k are in the reciprocal axes of the conventional cell.", "The remaining notes are on the crystal's structure and ground state.", "Nearly all the compounds of Fr from which the hull is built are copies of like elements' compounds, so a missing competing phase is likelier than usual."], "structure": {"cell": {"a": 4.51, "c": 27.083}, "sites": [["Fr", "3a", 0, 0, 0], ["Y", "3b", 0, 0, 0.5], ["Te", "6c", 0, 0, 0.2292]], "relaxed_in": "r²SCAN+rVV10", "starting_structure": "a guess, made by putting other elements into another crystal's structure, with its cell estimated from like compounds, by learned potentials and a fit to DFT's volumes"}, "values": {"band_gap_eV": 1.94, "gap_type": "indirect", "valence_top_at": "Γ", "conduction_bottom_at": "zone-boundary point k = (0, 0.5, 1)", "least_direct_gap_eV": 2.4, "least_direct_gap_at": "Γ", "band_gap_with_spin_orbit_eV": 1.62, "least_direct_gap_with_spin_orbit_eV": 2.09}, "ground_state": {"method": "r²SCAN+rVV10", "program": "dft", "energy_above_hull_meV_per_atom": 0, "band_gap_eV": 1.56, "band_gap_with_spin_orbit_eV": 1.28, "magnetic_order": "none"}, "run_times": {"this_property": ["HSE06 single point with band energies (4 atoms, 50 k-points, bands at 2 k-points): 11 s on 16 vCPUs (Intel Xeon).", "HSE06 single point (4 atoms, 32 k-points): 5 s on 16 vCPUs (Intel Xeon).", "HSE06+SOC single point (4 atoms, 32 k-points): 2.0 min on 16 vCPUs (Intel Xeon).", "Together these used 37 vCPU-minutes."]}}